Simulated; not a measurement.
{"series": "The (100) films of CoSi2 (fluorite) with both faces ending in Si", "what_changes": "the thickness", "about": "These values are gathered from the members' own records, and the series may have further members that aren't given here. A pair of members is compared in the methods that have both. The methods disagree on it if two put it in opposite orders, each by more than any stated margin, and it's otherwise too close to tell if one is within that margin. Signs are counted likewise. A percentage is null where the mean size is within the margin. Agreement between methods doesn't show that they're right.", "quantities": [{"quantity": "the ballistic conductance per area along [011], in 1/(fΩ m²)", "methods_and_checks": ["Plane-wave DFT in VASP, for perfect, free-standing cuts through the crystal, relaxed in r²SCAN in their shortest repeat, and scaled to each other method's lattice. Sizes are nominal. The ballistic conductance counts the open channels at 300 K, and isn't a resistivity. It hasn't been checked against measurements."], "members": [{"member": "0.44 nm, of CoSi4", "r²SCAN": 1.33, "PBEsol": 1.35, "RPBE": 1.3}, {"member": "0.71 nm, of Co2Si6", "r²SCAN": 0.784, "PBEsol": 0.742, "RPBE": 0.667}, {"member": "1.24 nm, of Co4Si10", "r²SCAN": 0.82, "PBEsol": 0.837, "RPBE": 0.838}, {"member": "1.77 nm, of Co6Si14", "r²SCAN": 0.835, "PBEsol": 0.844, "RPBE": 0.823}, {"member": "3.10 nm, of Co11Si24", "r²SCAN": 0.784, "PBEsol": 0.791, "RPBE": 0.768}], "agreement": {"margin": 0.02, "all methods": {"on_each_member's_sign": {"agree": 5, "disagree": 0}, "on_each_pair's_order": {"agree": 8, "disagree": 0, "too_close_to_tell": 2}}, "PBEsol against r²SCAN": {"on_each_member's_sign": {"agree": 5, "disagree": 0}, "on_each_pair's_order": {"agree": 8, "disagree": 0, "too_close_to_tell": 2}, "mean_difference": 0.0022, "mean_absolute_difference_as_percent_of_the_mean_size": 2.1, "mean_absolute_difference_in_changes_between_members_as_percent_of_their_mean_size": 11.7}, "RPBE against r²SCAN": {"on_each_member's_sign": {"agree": 5, "disagree": 0}, "on_each_pair's_order": {"agree": 8, "disagree": 0, "too_close_to_tell": 2}, "mean_difference": -0.0314, "mean_absolute_difference_as_percent_of_the_mean_size": 4.2, "mean_absolute_difference_in_changes_between_members_as_percent_of_their_mean_size": 25.2}}}, {"quantity": "the ballistic conductance per area along [001], in 1/(fΩ m²)", "methods_and_checks": ["Plane-wave DFT in VASP, for perfect, free-standing cuts through the crystal, relaxed in r²SCAN in their shortest repeat, and scaled to each other method's lattice. Sizes are nominal. The ballistic conductance counts the open channels at 300 K, and isn't a resistivity. It hasn't been checked against measurements."], "members": [{"member": "0.44 nm, of CoSi4", "r²SCAN": 1.36, "PBEsol": 1.36, "RPBE": 1.3}, {"member": "0.71 nm, of Co2Si6", "r²SCAN": 0.879, "PBEsol": 0.817, "RPBE": 0.743}, {"member": "1.24 nm, of Co4Si10", "r²SCAN": 0.92, "PBEsol": 0.932, "RPBE": 0.924}, {"member": "1.77 nm, of Co6Si14", "r²SCAN": 0.866, "PBEsol": 0.874, "RPBE": 0.849}, {"member": "3.10 nm, of Co11Si24", "r²SCAN": 0.774, "PBEsol": 0.793, "RPBE": 0.766}], "agreement": {"margin": 0.02, "all methods": {"on_each_member's_sign": {"agree": 5, "disagree": 0}, "on_each_pair's_order": {"agree": 8, "disagree": 1, "too_close_to_tell": 1}}, "PBEsol against r²SCAN": {"on_each_member's_sign": {"agree": 5, "disagree": 0}, "on_each_pair's_order": {"agree": 9, "disagree": 0, "too_close_to_tell": 1}, "mean_difference": -0.0046, "mean_absolute_difference_as_percent_of_the_mean_size": 2.1, "mean_absolute_difference_in_changes_between_members_as_percent_of_their_mean_size": 14.2}, "RPBE against r²SCAN": {"on_each_member's_sign": {"agree": 5, "disagree": 0}, "on_each_pair's_order": {"agree": 8, "disagree": 1, "too_close_to_tell": 1}, "mean_difference": -0.0434, "mean_absolute_difference_as_percent_of_the_mean_size": 4.7, "mean_absolute_difference_in_changes_between_members_as_percent_of_their_mean_size": 27.1}}}, {"quantity": "the excess energy over the bulk and any surplus element, for the nominal surface, as a mean of both faces, in J/m²", "methods_and_checks": ["Plane-wave DFT in VASP, for perfect, free-standing cuts through the crystal, relaxed in r²SCAN in their shortest repeat, and scaled to each other method's lattice. Sizes are nominal. The ballistic conductance counts the open channels at 300 K, and isn't a resistivity. It hasn't been checked against measurements."], "members": [{"member": "0.44 nm, of CoSi4", "r²SCAN": 2.03, "PBEsol": 1.84, "RPBE": 1.65}, {"member": "0.71 nm, of Co2Si6", "r²SCAN": 1.98, "PBEsol": 1.79, "RPBE": 1.61}, {"member": "1.24 nm, of Co4Si10", "r²SCAN": 1.98, "PBEsol": 1.8, "RPBE": 1.63}, {"member": "1.77 nm, of Co6Si14", "r²SCAN": 1.98, "PBEsol": 1.79, "RPBE": 1.62}, {"member": "3.10 nm, of Co11Si24", "r²SCAN": 1.96, "PBEsol": 1.78, "RPBE": 1.6}], "agreement": {"margin": 0.03, "all methods": {"on_each_member's_sign": {"agree": 5, "disagree": 0}, "on_each_pair's_order": {"agree": 2, "disagree": 0, "too_close_to_tell": 8}}, "PBEsol against r²SCAN": {"on_each_member's_sign": {"agree": 5, "disagree": 0}, "on_each_pair's_order": {"agree": 4, "disagree": 0, "too_close_to_tell": 6}, "mean_difference": -0.186, "mean_absolute_difference_as_percent_of_the_mean_size": 9.4, "mean_absolute_difference_in_changes_between_members_as_percent_of_their_mean_size": null}, "RPBE against r²SCAN": {"on_each_member's_sign": {"agree": 5, "disagree": 0}, "on_each_pair's_order": {"agree": 2, "disagree": 0, "too_close_to_tell": 8}, "mean_difference": -0.364, "mean_absolute_difference_as_percent_of_the_mean_size": 18.3, "mean_absolute_difference_in_changes_between_members_as_percent_of_their_mean_size": null}}}]}